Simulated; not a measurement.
{"material": "P-3m1 CaCd₂As₂(0001) on P6₃/mmc MoS₂(0001)", "family": "junctions of semiconductors and insulators", "design": {"substrate": "MoS2", "film": "CaCd2As2", "fit": 1}, "method": "One abrupt interface between two stoichiometric slabs in vacuum, at 0 K, with the film strained to the substrate. Indices are on the axes of each space group's standard setting. Each crystal was relaxed beforehand in r²SCAN+rVV10 in VASP. The learned potential PET-MAD ranked its faces and endings, and with D3 chose the arrangement, and but for magnetic metals and some other magnets set the film's thinning and inner displacements and each slab's far face, which DFT holds as they are. r²SCAN+rVV10 in our DFT code (PAW, 480 eV, dipole correction) relaxed up to 6 Å on each side of the interface, and the same atoms of each slab alone, for up to three pairs of endings. The values are those of the pair with the highest work of separation less the cost of its two cuts, which is the potential's less what the bare slabs gain in DFT. Band edges are those of the unstrained bulk crystals in HSE06, plus any spin–orbit shift from r²SCAN in VASP, lined up by the atoms' potentials in each slab's middle, and followed to the interface along any field there.", "check_against_measurements": {"summary": "The valence offsets were compared with published measurements on 103 pairs, whatever face was measured, and the conduction offsets on 40, many of them derived from measured gaps. They were 0.91 and 0.93 eV off (root mean square). Half of the valence offsets were within 0.38 eV, but 19 missed by over 1 eV, and the worst by 3.9 eV. Sorted afterwards, those with a face that is said to be made neutral by a partly filled plane, or with a warning of a field, did no better than predicting no change, and those with a gap of over 6 eV were about 1.2 eV off. The work and the dipole are unchecked. About a fifth of the library was added after this comparison: most of its magnets, ordered alloys and semimetals, every crystal of over 24 atoms, and those with Pr, Nd or a noble gas.", "properties": {"valence offset": {"bar": "missed, with a mean error in a change of 0.92 eV, against a bar of 0.35 and 1.76 for predicting no change", "least_change_taken_as_resolved": "0.95 eV"}, "conduction offset": {"bar": "missed, with a mean error in a change of 0.70 eV, against a bar of 0.35 and 1.42 for predicting no change", "least_change_taken_as_resolved": "0.95 eV"}}}, "warnings": ["Nothing tests how far the two crystals would react in time, or whether this interface could be grown. Other faces, endings or oxygen contents can give very different values."], "caution": "Some of these results are doubtful; see the notes after them.", "substrate": {"formula": "MoS2", "space_group": "P6_3/mmc", "lattice_lengths_A": [3.175, 3.175, 12.402], "face": "(0001)", "cells_in_the_ending": 1, "outer_planes_before_relaxing": "S, Mo at 1.6 Å", "on_the_relaxed_bare_face": "each element's outermost atom lies at a depth of 0.0 Å for S and 1.6 Å for Mo", "hse06_gap_eV": 1.45, "r2scan_rvv10_gap_without_spin_orbit_coupling_eV": 1.01, "spin_orbit_coupling_included": true, "bare_ionisation_energy_eV": 5.73, "bare_electron_affinity_eV": 4.29}, "film": {"formula": "CaCd2As2", "space_group": "P-3m1", "lattice_lengths_A": [4.398, 4.398, 7.155], "face": "(0001)", "cells_in_the_ending": 1, "outer_planes_before_relaxing": "Cd, As at 0.9 Å, Ca at 2.6 Å", "on_the_relaxed_bare_face": "each element's outermost atom lies at a depth of 0.0 Å for Cd, 0.8 Å for As and 2.6 Å for Ca", "note": "The lattice lengths are the unstrained crystal's, and the bare levels the strained film's.", "hse06_gap_eV": 0.91, "r2scan_rvv10_gap_without_spin_orbit_coupling_eV": 0.77, "spin_orbit_coupling_included": true, "bare_ionisation_energy_eV": 3.72, "bare_electron_affinity_eV": 2.82}, "fit": "4 cells of CaCd₂As₂(0001) on 7 of MoS₂(0001), with [2-1-10] along [5-4-10], in 61.1 Å² and 164 atoms; the film is strained by −4.5% and −4.5% in the plane and +3.3% along its normal", "values": {"valence_offset_eV": 1.05, "conduction_offset_eV": 0.51, "work_of_separation_J_per_m2": 0.52, "shortest_distance_across_A": 2.76, "interface_dipole_eV": -0.96, "alignment": "staggered (type II), with the lower conduction edge in MoS₂ and the higher valence edge in CaCd₂As₂"}, "standard_errors": {}, "definitions": {"valence_offset_eV": "The film's valence edge less the substrate's.", "conduction_offset_eV": "The film's conduction edge less the substrate's.", "work_of_separation_J_per_m2": "The energy to part the interface into two relaxed slabs, with the film still strained.", "shortest_distance_across_A": "The shortest distance between an atom of the substrate and one of the film.", "interface_dipole_eV": "How far joining raises the film's levels against the substrate's, from where a common vacuum level puts them."}, "search": ["the learned potential PET-MAD, with D3's dispersion, relaxed 32 placings, and has a work of separation of 0.69 J/m² for this one", "MoS₂ ends, before relaxing and in one cell of its face, in S, Mo at 1.6 Å", "CaCd₂As₂ ends, before relaxing and in one cell of its face, in Cd, As at 0.9 Å, Ca at 2.6 Å"], "other_endings": [], "bonding": "shortest distance across 2.76 Å (Cd–S, the film's atom first); contacts within 1.17 times their covalent radii and 0.7 Å of both atoms' shortest: Cd–S 1.6 per nm² at 2.76 Å", "structure": {"cell_A": [[-1.587, 8.248, 0.0], [-6.35, -5.499, 0.0], [0.0, 0.0, 64.8]], "symbols": "S Mo S S Mo S S Mo S S Mo S S Mo S S Mo S S Mo S S Mo S S Mo S S Mo S S Mo S S Mo S S Mo S S Mo S S Mo S S Mo S S Mo S S Mo S S Mo S S Mo S S Mo S S Mo S S Mo S S Mo S S Mo S S Mo S S Mo S S Mo S Cd As Ca As Cd Cd As Ca As Cd Cd As Ca As Cd Cd As Ca As Cd Cd As Ca As Cd Cd As Ca As Cd Cd As Ca As Cd Cd As Ca As Cd Cd As Ca As Cd Cd As Ca As Cd Cd As Ca As Cd Cd As Ca As Cd Cd As Ca As Cd Cd As Ca As Cd Cd As Ca As Cd Cd As Ca As Cd", "substrate_atoms": 84, "positions_from_the_learned_potential_A": [[-3.18, -1.83, 6.57], [-4.76, -0.92, 8.13], [-3.18, -1.83, 9.69], [-4.76, -0.92, 12.73], [-3.17, -1.83, 14.29], [-4.76, -0.92, 15.85], [-3.17, -1.83, 18.94], [-4.76, -0.92, 20.49], [-3.17, -1.83, 22.05], [-4.76, -0.92, 25.04], [-3.18, -1.84, 26.59], [-4.76, -0.9, 28.15], [-4.76, 0.92, 6.57], [-6.35, 1.83, 8.13], [-4.76, 0.92, 9.69], [-6.35, 1.83, 12.73], [-4.76, 0.92, 14.29], [-6.35, 1.83, 15.85], [-4.76, 0.92, 18.94], [-6.35, 1.83, 20.49], [-4.76, 0.92, 22.05], [-6.35, 1.83, 25.03], [-4.77, 0.91, 26.6], [-6.36, 1.83, 28.14], [-1.59, 0.92, 6.57], [-3.18, 1.83, 8.13], [-1.59, 0.92, 9.69], [-3.17, 1.83, 12.73], [-1.59, 0.92, 14.29], [-3.17, 1.83, 15.85], [-1.59, 0.92, 18.94], [-3.17, 1.83, 20.49], [-1.59, 0.92, 22.05], [-3.17, 1.83, 25.06], [-1.58, 0.9, 26.62], [-3.18, 1.84, 28.15], [-3.18, 3.67, 6.57], [-4.76, 4.58, 8.13], [-3.18, 3.67, 9.69], [-4.76, 4.58, 12.73], [-3.17, 3.67, 14.29], [-4.76, 4.58, 15.85], [-3.17, 3.67, 18.94], [-4.76, 4.58, 20.49], [-3.17, 3.67, 22.05], [-4.76, 4.58, 25.03], [-3.17, 3.67, 26.6], [-4.76, 4.58, 28.15], [-6.35, 3.67, 6.57], [-6.35, -3.67, 8.13], [-6.35, 3.67, 9.69], [-6.35, -3.67, 12.73], [-6.35, 3.67, 14.29], [-6.35, -3.67, 15.85], [-6.35, 3.67, 18.94], [-6.35, -3.67, 20.49], [-6.35, 3.67, 22.05], [-6.35, -3.67, 25.05], [-6.34, 3.66, 26.59], [-6.34, -3.68, 28.16], [-6.35, -1.83, 6.57], [-1.59, 4.58, 8.13], [-6.35, -1.83, 9.69], [-1.59, 4.58, 12.73], [-6.35, -1.83, 14.29], [-1.59, 4.58, 15.85], [-6.35, -1.83, 18.94], [-1.59, 4.58, 20.49], [-6.35, -1.83, 22.05], [-1.58, 4.57, 25.03], [-6.34, -1.84, 26.6], [-1.57, 4.59, 28.14], [-1.59, 6.42, 6.57], [-1.59, -0.92, 8.13], [-1.59, 6.42, 9.69], [-1.59, -0.92, 12.73], [-1.59, 6.42, 14.29], [-1.59, -0.92, 15.85], [-1.59, 6.42, 18.94], [-1.59, -0.92, 20.49], [-1.59, 6.42, 22.05], [-1.59, -0.92, 25.05], [-1.58, 6.41, 26.59], [-1.59, -0.95, 28.15], [-5.59, 1.84, 58.23], [-5.59, -4.58, 57.48], [-1.62, 6.88, 55.65], [-5.59, 1.84, 53.92], [-5.59, -4.58, 52.93], [-5.59, 1.84, 51.04], [-5.59, -4.58, 50.02], [-1.62, 6.88, 48.29], [-5.59, 1.84, 46.55], [-5.59, -4.58, 45.54], [-5.59, 1.84, 43.64], [-5.59, -4.58, 42.63], [-1.62, 6.88, 40.9], [-5.59, 1.84, 39.16], [-5.59, -4.58, 38.15], [-5.59, 1.84, 36.25], [-5.59, -4.58, 35.29], [-1.62, 6.87, 33.49], [-5.59, 1.85, 31.8], [-5.61, -4.56, 30.88], [-4.79, -2.29, 58.23], [-6.38, -0.45, 57.48], [-0.82, 2.76, 55.65], [-4.79, -2.29, 53.92], [-6.38, -0.45, 52.93], [-4.79, -2.29, 51.04], [-6.38, -0.45, 50.02], [-0.83, 2.75, 48.29], [-4.79, -2.29, 46.55], [-6.38, -0.45, 45.54], [-4.79, -2.29, 43.64], [-6.38, -0.45, 42.63], [-0.83, 2.75, 40.9], [-4.79, -2.29, 39.16], [-6.38, -0.45, 38.15], [-4.79, -2.29, 36.25], [-6.38, -0.45, 35.29], [-0.83, 2.76, 33.5], [-4.77, -2.29, 31.8], [-6.39, -0.46, 30.94], [-2.41, 4.59, 58.23], [-2.41, -1.83, 57.48], [-4.79, 4.13, 55.65], [-2.41, 4.59, 53.92], [-2.41, -1.83, 52.93], [-2.41, 4.59, 51.04], [-2.41, -1.83, 50.02], [-4.79, 4.13, 48.29], [-2.41, 4.59, 46.55], [-2.41, -1.83, 45.54], [-2.41, 4.59, 43.64], [-2.41, -1.83, 42.63], [-4.79, 4.13, 40.9], [-2.41, 4.59, 39.16], [-2.41, -1.83, 38.15], [-2.41, 4.59, 36.25], [-2.42, -1.83, 35.29], [-4.8, 4.12, 33.5], [-2.44, 4.56, 31.8], [-2.39, -1.81, 30.88], [-1.62, 0.46, 58.23], [-3.21, 2.3, 57.48], [-4.0, 0.01, 55.65], [-1.62, 0.46, 53.92], [-3.21, 2.3, 52.93], [-1.62, 0.46, 51.04], [-3.21, 2.29, 50.02], [-4.0, 0.0, 48.29], [-1.62, 0.46, 46.55], [-3.21, 2.3, 45.54], [-1.62, 0.46, 43.64], [-3.21, 2.29, 42.63], [-4.0, 0.0, 40.9], [-1.62, 0.46, 39.16], [-3.21, 2.3, 38.15], [-1.62, 0.46, 36.25], [-3.21, 2.29, 35.3], [-4.0, 0.01, 33.49], [-1.62, 0.47, 31.86], [-3.21, 2.26, 30.86]], "relaxed_positions_A": [[-3.18, -1.83, 6.57], [-4.76, -0.92, 8.13], [-3.18, -1.83, 9.69], [-4.76, -0.92, 12.73], [-3.17, -1.83, 14.29], [-4.76, -0.92, 15.85], [-3.17, -1.83, 18.94], [-4.76, -0.92, 20.49], [-3.17, -1.83, 22.05], [-4.76, -0.92, 25.08], [-3.18, -1.84, 26.64], [-4.77, -0.91, 28.19], [-4.76, 0.92, 6.57], [-6.35, 1.83, 8.13], [-4.76, 0.92, 9.69], [-6.35, 1.83, 12.73], [-4.76, 0.92, 14.29], [-6.35, 1.83, 15.85], [-4.76, 0.92, 18.94], [-6.35, 1.83, 20.49], [-4.76, 0.92, 22.05], [-6.35, 1.83, 25.07], [-4.77, 0.91, 26.63], [-6.36, 1.82, 28.18], [-1.59, 0.92, 6.57], [-3.18, 1.83, 8.13], [-1.59, 0.92, 9.69], [-3.17, 1.83, 12.73], [-1.59, 0.92, 14.29], [-3.17, 1.83, 15.85], [-1.59, 0.92, 18.94], [-3.17, 1.83, 20.49], [-1.59, 0.92, 22.05], [-3.17, 1.83, 25.09], [-1.58, 0.9, 26.65], [-3.18, 1.84, 28.19], [-3.18, 3.67, 6.57], [-4.76, 4.58, 8.13], [-3.18, 3.67, 9.69], [-4.76, 4.58, 12.73], [-3.17, 3.67, 14.29], [-4.76, 4.58, 15.85], [-3.17, 3.67, 18.94], [-4.76, 4.58, 20.49], [-3.17, 3.67, 22.05], [-4.76, 4.58, 25.08], [-3.17, 3.67, 26.64], [-4.76, 4.57, 28.2], [-6.35, 3.67, 6.57], [-6.35, -3.67, 8.13], [-6.35, 3.67, 9.69], [-6.35, -3.67, 12.73], [-6.35, 3.67, 14.29], [-6.35, -3.67, 15.85], [-6.35, 3.67, 18.94], [-6.35, -3.67, 20.49], [-6.35, 3.67, 22.05], [-6.35, -3.68, 25.09], [-6.34, 3.65, 26.63], [-6.34, -3.68, 28.2], [-6.35, -1.83, 6.57], [-1.59, 4.58, 8.13], [-6.35, -1.83, 9.69], [-1.59, 4.58, 12.73], [-6.35, -1.83, 14.29], [-1.59, 4.58, 15.85], [-6.35, -1.83, 18.94], [-1.59, 4.58, 20.49], [-6.35, -1.83, 22.05], [-1.58, 4.57, 25.08], [-6.34, -1.84, 26.64], [-1.57, 4.58, 28.18], [-1.59, 6.42, 6.57], [-1.59, -0.92, 8.13], [-1.59, 6.42, 9.69], [-1.59, -0.92, 12.73], [-1.59, 6.42, 14.29], [-1.59, -0.92, 15.85], [-1.59, 6.42, 18.94], [-1.59, -0.92, 20.49], [-1.59, 6.42, 22.05], [-1.59, -0.92, 25.09], [-1.58, 6.4, 26.63], [-1.59, -0.95, 28.2], [-5.59, 1.85, 58.32], [-5.59, -4.57, 57.58], [-1.62, 6.89, 55.74], [-5.59, 1.85, 54.01], [-5.59, -4.57, 53.02], [-5.59, 1.84, 51.13], [-5.59, -4.57, 50.11], [-1.62, 6.88, 48.38], [-5.59, 1.85, 46.65], [-5.59, -4.57, 45.63], [-5.59, 1.84, 43.74], [-5.59, -4.57, 42.72], [-1.62, 6.88, 40.99], [-5.59, 1.85, 39.26], [-5.59, -4.57, 38.24], [-5.59, 1.84, 36.35], [-5.59, -4.57, 35.35], [-1.63, 6.88, 33.58], [-5.6, 1.85, 31.8], [-5.62, -4.55, 30.94], [-4.8, -2.28, 58.32], [-6.39, -0.45, 57.58], [-0.83, 2.76, 55.74], [-4.8, -2.28, 54.01], [-6.38, -0.45, 53.02], [-4.8, -2.28, 51.13], [-6.39, -0.45, 50.11], [-0.83, 2.76, 48.38], [-4.8, -2.28, 46.65], [-6.38, -0.45, 45.63], [-4.8, -2.28, 43.74], [-6.39, -0.45, 42.72], [-0.83, 2.76, 40.99], [-4.8, -2.28, 39.26], [-6.38, -0.45, 38.24], [-4.8, -2.28, 36.35], [-6.38, -0.44, 35.35], [-0.82, 2.77, 33.59], [-4.78, -2.28, 31.8], [-6.39, -0.45, 30.97], [-2.42, 4.59, 58.32], [-2.42, -1.82, 57.58], [-4.8, 4.14, 55.74], [-2.42, 4.59, 54.01], [-2.42, -1.82, 53.02], [-2.42, 4.59, 51.13], [-2.42, -1.82, 50.11], [-4.8, 4.14, 48.38], [-2.42, 4.59, 46.65], [-2.42, -1.82, 45.63], [-2.42, 4.59, 43.74], [-2.42, -1.82, 42.72], [-4.8, 4.14, 40.99], [-2.42, 4.59, 39.26], [-2.42, -1.82, 38.24], [-2.42, 4.59, 36.35], [-2.42, -1.82, 35.35], [-4.8, 4.13, 33.59], [-2.44, 4.57, 31.81], [-2.38, -1.8, 30.94], [-1.62, 0.47, 58.32], [-3.21, 2.3, 57.58], [-4.0, 0.01, 55.74], [-1.62, 0.47, 54.01], [-3.21, 2.3, 53.02], [-1.62, 0.47, 51.13], [-3.21, 2.3, 50.11], [-4.0, 0.01, 48.38], [-1.62, 0.47, 46.65], [-3.21, 2.3, 45.63], [-1.62, 0.47, 43.74], [-3.21, 2.3, 42.72], [-4.0, 0.01, 40.99], [-1.62, 0.47, 39.26], [-3.21, 2.3, 38.24], [-1.62, 0.47, 36.35], [-3.21, 2.31, 35.36], [-4.01, 0.02, 33.58], [-1.63, 0.48, 31.88], [-3.21, 2.28, 30.91]], "largest_force_eV_per_A": 0.019}, "notes_on_the_results": {"warnings": ["In the slab of CaCd₂As₂, the elements' potentials have shifted from the bulk's by amounts that differ by 0.35 eV, and their mean places its edges.", "The joined cell has next to no gap in r²SCAN, so the offsets depend on how the states there are filled."]}, "run_times": ["structure search with the learned potential PET-MAD and D3 (164 atoms): 145 s on 16 vCPUs (Intel Xeon).", "r²SCAN+rVV10 potentials and edges of a bulk crystal in our DFT code, 2 runs (5 to 6 atoms): 4 to 5 s each on 16 vCPUs (AMD EPYC, Intel Xeon).", "HSE06 band edges of a bulk crystal in our DFT code, 2 runs (5 to 6 atoms): 6 to 9 s each on 16 vCPUs (AMD EPYC).", "r²SCAN+rVV10 relaxation of a slab in our DFT code, 3 runs (80 to 164 atoms): 42 to 538 s each on 16 vCPUs (Intel Xeon).", "r²SCAN+rVV10 single point of a slab in our DFT code (164 atoms): 328 s on 60 vCPUs (Intel Xeon).", "r²SCAN+rVV10 single point of a slab in our DFT code, 2 runs (80 to 84 atoms): 55 to 304 s each on 16 vCPUs (AMD EPYC, Intel Xeon)."]}